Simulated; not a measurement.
{"formula": "Ca3LaB24", "space_group": "Cmmm", "property": "plasma frequency and Fermi velocity", "method": {"name": "r²SCAN", "program": "The DFT code and BoltzTraP2 26.3.1", "known_error": "In our tests on 28 metals, its plasma frequencies missed the measured ones by 13% in the median and were mostly too high, most of all in the magnets Fe and FeSn, at 1.7 and 2.6 times the measured."}, "notes": ["BoltzTraP2 interpolated the bands from 324 irreducible k-points. The sums over the Fermi surface are at 300 K, without spin–orbit coupling. The plasma frequency is Drude's, unscreened. All electrons are taken to have one mean free path λ, which isn't calculated. Correlations that make electrons heavier are left out."], "structure": {"cell": {"a": 8.277, "b": 11.699, "c": 5.856}, "sites": [["Ca", "2a", 0, 0, 0], ["Ca", "4j", 0, 0.2482, 0.5], ["La", "2b", 0.5, 0, 0], ["B", "4h", 0.1004, 0, 0.5], ["B", "4h", 0.3991, 0, 0.5], ["B", "8p", 0.1007, 0.2498, 0], ["B", "16r", 0.2496, 0.0748, 0.351], ["B", "16r", 0.2498, 0.1754, 0.1496]], "relaxed_in": "r²SCAN", "starting_structure": "a guess, made by putting other elements into another crystal's structure, and relaxing or resizing it with learned potentials"}, "values": {"plasma_frequency_eV": 3.09, "rms_fermi_velocity_1e5_m_per_s": 8.34, "resistivity_times_mean_free_path_1e-16_ohm_m2": 43.5, "lowest_plasma_frequency_eV": 2.33, "highest_plasma_frequency_eV": 3.43, "resistivity_times_mean_free_path_along_best_axis_1e-16_ohm_m2": 35.2, "resistivity_times_mean_free_path_along_worst_axis_1e-16_ohm_m2": 76.1}, "ground_state": {"method": "r²SCAN", "program": "dft", "energy_above_hull_meV_per_atom": 0, "magnetic_order": "none"}, "notes_on_the_results": {"notes": ["The plasma frequency is 3.43 eV along a, 3.38 along b and 2.33 along c, with a root mean square of 3.09. On their own k-mesh, these sums have 0.053 states per eV and atom at the Fermi level.", "The resistivity times λ is 35.2 × 10⁻¹⁶ Ω m² along a, 36.4 along b and 76.1 along c, with a harmonic mean of 43.5."]}, "run_times": {"this_property": ["r²SCAN single point with band energies, 5 runs (28 atoms, 180 k-points): from 15 s (bands at 58 k-points) to 25 s (bands at 324 k-points) on 16 vCPUs (AMD EPYC), summing to 1.7 min.", "BoltzTraP2, band interpolation and Boltzmann transport, 3 runs (28 atoms, 3 bands): from 6 s (324 irreducible k-points) to 7 s (137 irreducible k-points) on 4 vCPUs (AMD EPYC), summing to 20 s.", "Together these used 28 vCPU-minutes."]}}